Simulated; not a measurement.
{"formula": "Ba5In2As", "space_group": "I4/mcm", "property": "Bader charges", "method": {"name": "r²SCAN, with Bader's analysis of the density", "program": "our DFT code", "known_error": "In our tests on over 100 crystals, our DFT code's and VASP's mean charges of an element differed by 0.01 e in the median, and by about 0.3 e at most, in perchlorates, where our DFT code's match a calculation with all the electrons."}, "notes": ["A Bader charge is not an oxidation state: in a salt it's usually smaller, and in an alloy it also counts how the atoms share the space.", "Our own script averages the atoms' charges, and gives any maximum of the density on a bond between two like atoms of a non-metal or metalloid to those atoms.", "Electrons between the atoms, as in an electride, count as an atom's unless the density has a maximum there."], "caution": "The crystal's structure or ground state is in some doubt; see the notes after the results.", "values": {"mean_charges_e": {"Ba": 1.03, "In": -1.53, "As": -1.99}, "mean_basin_volumes_Å3": {"Ba": 35.5, "In": 48.4, "As": 53.3}, "electrons_outside_the_atoms_per_formula_unit": 0.09}, "structure": {"cell": {"a": 8.843, "c": 16.882}, "sites": [["Ba", "4c", 0, 0, 0], ["Ba", "16l", 0.1764, 0.6764, 0.1519], ["In", "8h", 0.3852, 0.8852, 0], ["As", "4a", 0, 0, 0.25]], "relaxed_in": "r²SCAN", "starting_structure": "a guess, made by putting other elements into a known structure and scaling its cell"}, "ground_state": {"method": "r²SCAN", "program": "our DFT code", "energy_above_hull_meV_per_atom": 70, "magnetic_order": "ferromagnetic", "kind_of_order_is_decided_in_this_method": false}, "notes_on_the_results": {"notes": ["The density has maxima away from the nuclei, whose 0.09 electrons per formula unit belong to no atom.", "The remaining notes are on the crystal's structure and ground state.", "The magnetic order is undecided, since the lowest states are too close to rank with confidence. DFT often gives a metal weak moments that the real one lacks, so this one's may not be real."]}, "run_times": {"this_property": ["Our DFT code, r²SCAN single point with Bader charges (16 atoms, 147 k-points, spin-polarised): 2.4 min on 16 vCPUs (Intel Xeon)."]}}